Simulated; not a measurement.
{"formula": "CsEuAt3", "space_group": "Cmcm", "property": "relaxed structure and formation energy", "method": {"name": "r²SCAN+rVV10", "program": "our DFT code", "known_error": "On compounds with a large volume per atom in our tests, it missed measured formation enthalpies by 0.06 eV per atom and volumes by 1.7% on average."}, "notes": ["DFT took every step of the relaxation. No distortion of lower symmetry was looked for, except any that an order of spins or orbitals brings, so the crystal may be unstable against one.", "The values with spin–orbit coupling rest on a further run, with no atom moved and the spins started along c. All the others leave it out. In our tests on six compounds, our DFT code and VASP differed by 0.01 eV per atom on average in the coupling's effect on the formation energy.", "The hull is built from a list of measured and predicted phases of these elements, in the same method. Most of those were relaxed by a learned potential and then loosely by DFT, which in a few left the potential's cell as it was.", "A label such as At1 counts that element's sites, in the structure's order.", "Nearly all the compounds of At from which the hull is built are copies of like elements' compounds, so a missing competing phase is likelier than usual.", "r²SCAN puts Eu's filled 4f levels too high, which narrows the gap of a compound of divalent Eu or closes it, and its volume can be 5% too small. Spin–orbit coupling, left out unless a result names it, is strong in At. In our r²SCAN tests it raised four astatides' formation energies by 0.2 eV per At atom, lowered KAtF₄'s by as much, and narrowed the astatides' gaps by up to 0.9 eV.", "Astatine has no stable isotope, so this crystal is radioactive.", "Its two gaps alone don't show whether spin–orbit coupling has inverted the bands.", "The gap in r²SCAN+rVV10 is typically 20 to 30% too narrow, by our tests.", "With spin–orbit coupling a gap in r²SCAN+rVV10 is usually too narrow, unless the bands are inverted, so it needn't be nearer the real one than the gap without.", "r²SCAN+rVV10 can choose the wrong magnetic order, or give one to a crystal that really has none."], "caution": "Some of these results are doubtful; see the notes after them.", "structure": {"cell": {"a": 4.844, "b": 15.893, "c": 12.67}, "sites": [["Cs", "4c", 0, 0.2512, 0.25], ["Eu", "4a", 0, 0, 0], ["At", "4c", 0, 0.9447, 0.25], ["At", "8f", 0, 0.3597, 0.5449]], "relaxed_in": "r²SCAN+rVV10", "before_relaxation": {"source": "a guess, made by putting other elements into another crystal's structure, with its cell estimated from like compounds, by learned potentials and a fit to DFT's volumes", "space_group": "Cmcm", "cell": {"a": 4.907, "b": 16.891, "c": 12.116}, "sites": [["Cs", "4c", 0, 0.252, 0.25], ["Eu", "4a", 0, 0, 0], ["At", "4c", 0, 0.9372, 0.25], ["At", "8f", 0, 0.3686, 0.549]]}}, "values": {"formation_energy_eV_per_atom": -1.609, "energy_above_hull_meV_per_atom": 0, "band_gap_eV": 1.18, "gap_is_direct": false, "least_direct_gap_eV": 1.2, "density_g_per_cm3": 6.23, "volume_Å3_per_atom": 48.77, "magnetic_order": "antiferromagnetic", "kind_of_order_is_decided_in_this_method": false, "net_moment_μB_per_formula_unit": 0.0, "formation_energy_with_spin_orbit_eV_per_atom": -1.476, "band_gap_with_spin_orbit_eV": 0.86, "dimensions_of_bonding": 3, "is_polar": false, "nearest_neighbours_Å": {"Eu–At": 3.29, "Cs–At": 3.91}, "neighbours": {"Cs": "8 At (2 at 3.91, 4 at 3.97 and 2 at 4.11 Å) [1 more At at 4.87 Å]", "Eu": "6 At (2 at 3.29 and 4 at 3.34 Å) [EuAt₆ octahedron]", "At1": "2 Eu at 3.29 Å (149° apart) and 2 Cs at 3.91 Å", "At2": "2 Eu at 3.34 Å (93° apart) and 3 Cs (2 at 3.97 and 1 at 4.11 Å)"}, "lowest_mixture_of_other_formulas": [{"formula": "CsEu2At5", "space_group": "P2_1/c", "share_of_atoms": 0.686, "formation_energy_eV_per_atom": -1.607, "structure_is_by_analogy": true}, {"formula": "Cs4EuAt6", "space_group": "R-3c", "share_of_atoms": 0.314, "formation_energy_eV_per_atom": -1.61, "structure_is_by_analogy": true}], "energy_above_that_mixture_meV_per_atom": -1}, "notes_on_the_results": {"notes": ["The formation energy is relative to bcc Cs, distorted bcc Eu (antiferromagnetic in r²SCAN+rVV10) and solid At₂ (a calculated form, as the solid has never been made).", "Another structure of this formula, one built by analogy with a form of CsCaI₃, in space group Pnma, lies 18 meV per atom above the crystal.", "The relaxed crystal is itself among the listed phases, one built by analogy with a form of CsSrI₃.", "The magnetic order is undecided, since the lowest states are too close to rank with confidence.", "The gap depends on the order: in r²SCAN+rVV10 and on the same k-points, another state, with a net moment of 7.0 μB per formula unit, has a gap that is 0.09 eV narrower.", "The band gap is indirect, from Γ to the zone-boundary point k = (0, 1, 0). The least direct gap lies at the zone-boundary point k = (0, 1, 0). Here k is in the reciprocal axes of the conventional cell."]}, "run_times": {"relaxation_and_ground_state": ["Our DFT code, r²SCAN+rVV10 single point, 6 runs (10 atoms, spin-polarised): from 77 s (24 k-points, light settings) to 2.5 min (24 k-points) on 4 vCPUs (Intel Xeon), summing to 9.8 min.", "Our DFT code, r²SCAN+rVV10 single point, 7 runs (20 atoms, spin-polarised, light settings): from 39 s (12 k-points) to 3.1 min (24 k-points) on 16 vCPUs (Intel Xeon), summing to 9.2 min.", "Our DFT code, r²SCAN+rVV10 relaxation, unconverged (10 atoms, 24 k-points, spin-polarised, 31 steps): 11 min on 16 vCPUs (Intel Xeon).", "Our DFT code, r²SCAN+rVV10 relaxation, 3 runs (10 atoms, spin-polarised): from 84 s (24 k-points, 3 steps) to 2.6 min (96 k-points, 2 steps) on 16 vCPUs (Intel Xeon), summing to 5.8 min.", "Our DFT code, r²SCAN+rVV10 single point with band energies, 2 runs (10 atoms, 96 k-points, spin-polarised): 50 s (bands at 20 k-points) and 77 s (bands at 52 k-points) on 16 vCPUs (Intel Xeon).", "Our DFT code, r²SCAN+rVV10 single point with band energies (10 atoms, 12 k-points, bands at 9 k-points, spin-polarised): 1.8 min on 4 vCPUs (Intel Xeon).", "Our DFT code, r²SCAN+rVV10+SOC single point with band energies, 2 runs (10 atoms, 12 k-points): 3.6 min (bands at 9 k-points) and 14 min (with a search for the band edges over many further k-points) on 16 vCPUs (Intel Xeon).", "Together these used 13 vCPU-hours."]}}